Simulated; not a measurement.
{"formula": "CaIrPtGe2", "space_group": "P4/nmm", "property": "plasma frequency and Fermi velocity", "method": {"name": "r²SCAN", "program": "The DFT code and BoltzTraP2 26.3.1", "known_error": "In our tests on 28 metals, its plasma frequencies missed the measured ones by 13% in the median and were mostly too high, most of all in the magnets Fe and FeSn, at 1.7 and 2.6 times the measured."}, "notes": ["BoltzTraP2 interpolated the bands from 276 irreducible k-points. The sums over the Fermi surface are at 300 K, without spin–orbit coupling. The plasma frequency is Drude's, unscreened. All electrons are taken to have one mean free path λ, which isn't calculated. Correlations that make electrons heavier are left out."], "values": {"plasma_frequency_eV": 4.22, "rms_fermi_velocity_1e5_m_per_s": 5.85, "resistivity_times_mean_free_path_1e-16_ohm_m2": 17.4, "lowest_plasma_frequency_eV": 2.93, "highest_plasma_frequency_eV": 4.74, "resistivity_times_mean_free_path_along_best_axis_1e-16_ohm_m2": 13.7, "resistivity_times_mean_free_path_along_worst_axis_1e-16_ohm_m2": 37.9}, "structure": {"origin_choice": 2, "cell": {"a": 4.203, "c": 10.346}, "sites": [["Ca", "2c", 0.25, 0.25, 0.2473], ["Ir", "2a", 0.75, 0.25, 0], ["Pt", "2c", 0.25, 0.25, 0.6327], ["Ge", "2b", 0.75, 0.25, 0.5], ["Ge", "2c", 0.25, 0.25, 0.8739]], "relaxed_in": "r²SCAN", "starting_structure": "a guess, made by putting other elements into another crystal's structure, and relaxing or resizing it with learned potentials"}, "ground_state": {"method": "r²SCAN", "program": "dft", "energy_above_hull_meV_per_atom": 0, "magnetic_order": "none"}, "notes_on_the_results": {"notes": ["The plasma frequency is 4.74 eV in the ab plane and 2.93 along c, with a root mean square of 4.22. On their own k-mesh, these sums have 0.37 states per eV and atom at the Fermi level.", "The resistivity times λ is 13.7 × 10⁻¹⁶ Ω m² in the ab plane and 37.9 along c, with a harmonic mean of 17.4."]}, "run_times": {"this_property": ["r²SCAN single point with band energies (10 atoms, 256 k-points, bands at 50 k-points): 21 s on 4 vCPUs (AMD EPYC).", "r²SCAN single point with band energies, 4 runs (10 atoms, 256 k-points): from 12 s (bands at 126 k-points) to 20 s (bands at 320 k-points) on 16 vCPUs (AMD EPYC), summing to 64 s.", "BoltzTraP2, band interpolation and Boltzmann transport, 3 runs (10 atoms): from 5 s (6 bands, 50 irreducible k-points) to 6 s (7 bands, 276 irreducible k-points) on 4 vCPUs (Intel Xeon), summing to 16 s.", "Together these used 20 vCPU-minutes."]}}